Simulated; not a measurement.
{"film": "amorphous In₂O₃ (in cells of 150 atoms)", "defect": "an oxygen vacancy", "series": "Oxygen vacancies in amorphous In₂O₃ (in cells of 150 atoms), from site to site", "method": "Plane-wave PAW DFT in our DFT code, at the one k-point (¼, ¼, ¼) and at the film's own fixed lattice. r²SCAN found the structures, with the middle of a smooth cutoff at 330 eV in the searches and then at 540 eV. HSE06, DD-PBE0 and HISS are single points at those structures, at 510 eV. DD-PBE0 has 1/ε∞ = 0.238 of exact exchange, by the film's calculated ε∞, and HISS is a double range-separated hybrid. An even number of electrons was relaxed without spin, and then tested for a lower magnetic state in r²SCAN, but in the hybrids only at saddles with a narrow gap. \"HSE06, relaxed\" is no single point, but has each structure converged again in HSE06. At each charge DFT relaxed starting structures about the site, and for a full shell that stayed there a learned potential proposed more. The lowest form at the site was taken, which needn't be the lowest in the cell. Where hops were searched, it then settled, step by step, into any lower minimum that it reaches with its electrons kept, either over less than 0.2 eV or, if that minimum is no hop away, by a way no higher than its lowest hop. Values are for the settled form unless they say otherwise. A vacancy lies at that O site of the perfect film which is left over when all O are matched to those by the least movement, so it can move while trapped electrons stay on some of the same metals. An ionised one often settles at another site, and its main level then includes that move. Annealing, which wasn't done, would let an ionised one find lower sites and the glass close up further about it, and so raise its levels. Where no other start held two electrons, some moved metals or an O by 1 to 3 Å to make room for them, and how fast such a form arises is unknown. A hop moves an O or H by over 1.5 Å to another site, or changes what an H is bonded to. It keeps any trapped electrons at every minimum and saddle on its way, and in r²SCAN has a barrier back of at least 0.15 eV. Its barrier is r²SCAN's highest saddle over the start, with no zero-point energy or correction for images. Where it has several, those within 0.1 eV of that one were tested too, and some lower ones, as where its prefactor is large. Its rate adds the waiting time over any of them that lengthens the wait by a quarter or more in some method. An untested one may still be the slowest. A rate is along that one way, and counts no time in any minimum but the start. A hop's end may fall further. A single hop may be undone, so these aren't the activation energies of diffusion. Climbing-image nudged elastic bands (NEBs) ran towards the likeliest neighbouring minima. A saddle was sought at each hump, and any that converged was relaxed down both sides, until saddles, or NEBs with no hump, joined the two ends, or a few rounds had run. The lowest hops found are given, with each sort of end in turn. Rates are from harmonic transition-state theory with quantum modes and no thermal expansion, times Skodje and Truhlar's tunnelling factor for a parabolic barrier. A prefactor is one saddle's rate divided by exp(−barrier/kT), so it includes the zero-point energy, which the barrier leaves out. Every method's rate has r²SCAN's prefactor, in which any other mode within 15 cm⁻¹ of zero counts as 15. The modes are the whole cell's, at the lower cutoff. Structures and charges are r²SCAN's. A metal counts as bonded to O and to H within 2.65 and 2.45 Å for In. A bond to O is broken or made if it passes that by 0.15 Å on both sides. Coordinates are in Å from the O, the vacant site, the H or the middle of two H.", "film's_making": "The film is modelled by 6 cubic and periodic cells of 150 atoms, with no surface and no hydrogen of their own. They're fully oxidised (In at +3), so no cation dopes them, and they have no carriers. A learned potential cooled each from a melt, at 30 K/ps from 1,900 to 700 K, at no pressure. 6 more of this film's cells were dropped for beginning to crystallise. r²SCAN relaxed the cells to zero pressure, though a cube keeps a shear stress, mostly of 1 to 2 GPa, and aged them: it put a vacancy (neutral, and +2) or a proton at each O, or a hydride beside each metal atom, relaxed, undid that and relaxed again, and kept forms that were over 0.04 eV lower with no O–O or metal–metal bond. A wider search can still find lower ones. A sputtered or ALD film isn't made so, and its structure may differ.", "known_errors": "A random sample of defects was repeated, across some tens of amorphous oxides of In or Sn with various other cations. At the same structures, 55 r²SCAN barriers differed in VASP by 0.04 eV (root mean square; 5% of their mean). Against the RPA at the same structures, 227 barriers differed by 14% of their mean in r²SCAN, 8% in HSE06, 7% in DD-PBE0 and 18% in HISS (root mean squares). On average r²SCAN's were 7% lower, and HISS's 7% higher. The following tests are of the same methods in amorphous In–Ga–Zn oxides, and not in this film. At 34 sites r²SCAN's search was repeated with twice the effort and another seed. Of their 50 lowest barriers, 37 stayed within 0.05 eV. The rest moved by a median of 24%, and three several-fold, mostly as the defect began in another form. At the full cutoff and with opposite finite differences, 12 hops' r²SCAN prefactors moved by 0.08 of a decade (root mean square; 20%), but the harmonic approximation itself wasn't tested. Converged again in cells eight times as large, in r²SCAN at the lower cutoff, 61 barriers moved by 0.10 eV (root mean square; 12% of their mean), and most where the defect rearranges the film widely. Nine more had saddles whose filled level lay over r²SCAN's conduction edge or within 0.3 eV of it, and at least four of those ionised. Even with their electrons kept at the defect, the nine fell by 25% on average (17% in HSE06 at those structures), and two by over 75%. ", "lab_check": "Nothing that this method gives for defects in this film has been checked against measurements. Against six measured amorphous oxides with Sn or Mg, HSE06's gaps were on average 31% too narrow, and HISS's and DD-PBE0's 12 and 15% off (root mean squares). What follows is of the same method in oxides of In, Ga and Zn alone. We found no measured barrier or rate that is known to be this defect's, so these values are unchecked. Models of films' anneals and transistors' drift that were built on like calculations have missed their tests against measurements.", "cell": {"atoms": "In60 O90", "side_Å": 12.49, "film's_density_g/cm³": 7.01}, "site": "cell 1, site 76 (In4), an O that was chosen at random, apart from its cell's others", "charges": [{"charge": "+2", "start": {"vacant_O_site_in_the_perfect_film": {"its_metals_(and_how_many_O_each_has)": "In at 2.13 Å (5 O), In at 2.18 Å (6 O), In at 2.28 Å (6 O), In at 2.44 Å (5 O)", "Bader_charge_e": -1.32, "electron's_potential_energy_over_the_mean_at_O_eV": 0.27}}, "search": "13 relaxations at neighbouring places, 18 NEBs and 24 saddles", "hops": [{"hop": "the vacancy moves", "saddles_on_the_way": 4, "at_the_highest": "a rearrangement on the way", "film's_change": {"furthest_move": "O by 2.83 Å", "move_over_0.5_Å": "6 O and 1 In", "bonds_broken": "8 In–O", "bonds_made": "7 In–O"}, "saddle": {"its_unstable_mode_moves_most": "O", "moving_O's_metals": "In at 2.10 Å (5 O), In at 2.12 Å (6 O), In at 2.18 Å (6 O)", "atoms_within_3.5_Å_of_the_moving_O_xyz": "O 0.00 0.00 0.00; In -1.77 0.81 0.78; In 2.07 0.04 -0.46; In -0.84 0.03 -2.01; O 1.14 0.66 -2.29; O -2.56 -0.18 -0.84; O 2.22 -0.38 1.65; O -0.49 1.56 2.36; In 0.90 -1.89 2.26; O -0.97 -2.46 1.69; In 1.00 2.89 -1.26; O -0.75 -2.11 -2.46; O 2.31 -1.84 -1.79; O -0.89 2.59 -2.18", "imaginary_wavenumber_cm⁻¹": 50}, "end": {"metals_about_the_emptied_site": "In4"}, "end_over_the_start_eV": {"r²SCAN": -0.25, "HSE06": -0.19, "DD-PBE0": -0.2, "HISS": -0.17, "HSE06, relaxed": -0.17}, "barrier_eV": {"r²SCAN": 0.34, "HSE06": 0.39, "DD-PBE0": 0.38, "HISS": 0.45, "HSE06, relaxed": 0.39}, "barrier's_range_across_methods": {"eV": 0.12, "percent_of_their_mean": 30}, "zero-point_change_eV": -0.03, "other_saddles_that_slow_it": [{"over_r²SCAN's_highest_eV": {"r²SCAN": -0.08, "HSE06": 0.05, "DD-PBE0": 0.03, "HISS": 0.16}, "imaginary_wavenumber_cm⁻¹": 118, "zero-point_change_eV": -0.07, "prefactor_THz": {"100 °C": 730.0, "250 °C": 580.0, "400 °C": 530.0}}, {"over_r²SCAN's_highest_eV": {"r²SCAN": -0.12, "HSE06": -0.03, "DD-PBE0": -0.04, "HISS": 0.05}, "imaginary_wavenumber_cm⁻¹": 53, "zero-point_change_eV": -0.06, "prefactor_THz": {"100 °C": 380.0, "250 °C": 310.0, "400 °C": 290.0}}], "rates": {"100 °C": {"prefactor_THz": 38.0, "log10_of_the_rate_per_second": {"r²SCAN": 9.0, "HSE06": 8.2, "DD-PBE0": 8.3, "HISS": 6.5, "HSE06, relaxed": 8.2}, "range_in_decades": 2.5}, "250 °C": {"prefactor_THz": 35.0, "log10_of_the_rate_per_second": {"r²SCAN": 10.3, "HSE06": 9.7, "DD-PBE0": 9.8, "HISS": 8.7, "HSE06, relaxed": 9.7}, "range_in_decades": 1.6}, "400 °C": {"prefactor_THz": 34.0, "log10_of_the_rate_per_second": {"r²SCAN": 11.0, "HSE06": 10.5, "DD-PBE0": 10.6, "HISS": 9.8, "HSE06, relaxed": 10.5}, "range_in_decades": 1.2}}, "notes": ["Its rates count the other saddles given too, while the barrier and the prefactor beside them are those of r²SCAN's highest alone. A height over it is from single points at both saddles, as the search left them, with spin tested only at a narrow gap. Relaxed HSE06 takes HSE06's."]}, {"hop": "the vacancy moves", "saddles_on_the_way": 1, "film's_change": {"furthest_move": "O by 1.90 Å", "move_over_0.5_Å": "2 O", "bonds_broken": "2 In–O", "bonds_made": "2 In–O"}, "saddle": {"its_unstable_mode_moves_most": "O", "moving_O's_metals": "In at 2.01 Å (5 O), In at 2.14 Å (6 O)", "atoms_within_3.5_Å_of_the_moving_O_xyz": "O 0.00 0.00 0.00; In -1.22 -1.17 -1.08; In 0.00 2.14 0.02; O 2.13 1.59 0.32; In 2.44 0.02 -1.18; In -1.08 0.12 2.57; O 0.07 1.79 2.15; O -0.87 1.97 -1.90; O -0.05 -2.93 0.10; In 1.98 0.55 2.10; O 2.62 -1.25 0.60; O 0.63 -1.05 2.80; O -2.90 -0.08 -1.91; In 1.44 -2.74 1.59", "imaginary_wavenumber_cm⁻¹": 161}, "end": {"metals_about_the_emptied_site": "In4"}, "end_over_the_start_eV": {"r²SCAN": 0.17, "HSE06": 0.16, "DD-PBE0": 0.17, "HISS": 0.12, "HSE06, relaxed": 0.13}, "barrier_eV": {"r²SCAN": 0.52, "HSE06": 0.55, "DD-PBE0": 0.55, "HISS": 0.59, "HSE06, relaxed": 0.52}, "barrier's_range_across_methods": {"eV": 0.07, "percent_of_their_mean": 13}, "zero-point_change_eV": -0.01, "rates": {"100 °C": {"prefactor_THz": 14.0, "log10_of_the_rate_per_second": {"r²SCAN": 6.1, "HSE06": 5.7, "DD-PBE0": 5.7, "HISS": 5.1, "HSE06, relaxed": 6.1}, "range_in_decades": 1.0}, "250 °C": {"prefactor_THz": 14.0, "log10_of_the_rate_per_second": {"r²SCAN": 8.1, "HSE06": 7.8, "DD-PBE0": 7.9, "HISS": 7.4, "HSE06, relaxed": 8.1}, "range_in_decades": 0.7}, "400 °C": {"prefactor_THz": 15.0, "log10_of_the_rate_per_second": {"r²SCAN": 9.3, "HSE06": 9.0, "DD-PBE0": 9.1, "HISS": 8.7, "HSE06, relaxed": 9.2}, "range_in_decades": 0.5}}}, {"hop": "the vacancy moves", "saddles_on_the_way": 2, "at_the_highest": "a rearrangement on the way", "film's_change": {"furthest_move": "O by 2.82 Å", "move_over_0.5_Å": "6 O and 1 In", "bonds_broken": "5 In–O", "bonds_made": "7 In–O"}, "saddle": {"its_unstable_mode_moves_most": "O", "moving_O's_metals": "In at 2.17 Å (5 O), In at 2.18 Å (6 O), In at 2.30 Å (5 O)", "atoms_within_3.5_Å_of_the_moving_O_xyz": "O 0.00 0.00 0.00; In -0.60 0.70 -1.96; In 1.85 -0.77 0.84; In -2.14 -0.31 0.77; O -2.42 -0.13 -1.22; O 1.36 0.84 2.24; O -1.16 -1.58 1.99; In -0.43 1.86 2.14; O -0.88 -2.51 -1.49; O 0.82 2.20 -2.05; In -0.89 -2.95 0.48; O 3.08 0.70 -0.15; O -2.36 1.62 1.47; O 1.03 -3.05 1.24", "imaginary_wavenumber_cm⁻¹": 54}, "end": {"metals_about_the_emptied_site": "In4"}, "end_over_the_start_eV": {"r²SCAN": 0.19, "HSE06": 0.21, "DD-PBE0": 0.21, "HISS": 0.19, "HSE06, relaxed": 0.21}, "barrier_eV": {"r²SCAN": 0.69, "HSE06": 0.65, "DD-PBE0": 0.66, "HISS": 0.61, "HSE06, relaxed": 0.65}, "barrier's_range_across_methods": {"eV": 0.08, "percent_of_their_mean": 13}, "zero-point_change_eV": 0.0, "other_saddles_that_slow_it": [{"over_r²SCAN's_highest_eV": {"r²SCAN": -0.01, "HSE06": -0.01, "DD-PBE0": -0.01, "HISS": -0.01}, "imaginary_wavenumber_cm⁻¹": 58, "zero-point_change_eV": 0.0, "prefactor_THz": {"100 °C": 7.9, "250 °C": 8.6, "400 °C": 8.9}}], "rates": {"100 °C": {"prefactor_THz": 12.0, "log10_of_the_rate_per_second": {"r²SCAN": 3.4, "HSE06": 3.9, "DD-PBE0": 3.9, "HISS": 4.5, "HSE06, relaxed": 4.0}, "range_in_decades": 1.1}, "250 °C": {"prefactor_THz": 13.0, "log10_of_the_rate_per_second": {"r²SCAN": 6.1, "HSE06": 6.5, "DD-PBE0": 6.4, "HISS": 6.9, "HSE06, relaxed": 6.5}, "range_in_decades": 0.8}, "400 °C": {"prefactor_THz": 14.0, "log10_of_the_rate_per_second": {"r²SCAN": 7.6, "HSE06": 7.9, "DD-PBE0": 7.8, "HISS": 8.2, "HSE06, relaxed": 7.9}, "range_in_decades": 0.6}}, "notes": ["Its rates count the other saddle given too, while the barrier and the prefactor beside them are those of r²SCAN's highest alone. A height over it is from single points at both saddles, as the search left them, with spin tested only at a narrow gap. Relaxed HSE06 takes HSE06's."]}]}], "note_on_the_runs": "A run of rough relaxations has up to four, with the time of all and the steps of the longest.", "run_times": ["rough r²SCAN relaxations of a search, in our DFT code, 4 runs (149 atoms): 72 to 683 s each on 4 vCPUs (AMD EPYC, Intel Xeon).", "rough r²SCAN bands, with their saddles and descents, in our DFT code, 18 runs (149 atoms): 395 to 2,497 s each on 4 vCPUs (AMD EPYC, Intel Xeon).", "r²SCAN saddle search and single point, in our DFT code, 3 runs (149 atoms): 151 to 299 s each on 8 vCPUs (AMD EPYC, Intel Xeon).", "single points in HSE06, DD-PBE0, HISS, with the search for lower states, in our DFT code, 6 runs (149 atoms): 500 to 1,710 s each on 16 vCPUs (AMD EPYC, Intel Xeon).", "HSE06 saddle search and single point, in our DFT code, 3 runs (149 atoms): 587 to 914 s each on 16 vCPUs (AMD EPYC).", "r²SCAN relaxation and single point, in our DFT code, 3 runs (149 atoms): 120 to 242 s each on 8 vCPUs (AMD EPYC, Intel Xeon).", "HSE06 relaxation and single point, in our DFT code, 3 runs (149 atoms): 301 to 1,153 s each on 16 vCPUs (AMD EPYC, Intel Xeon).", "the whole cell's rough r²SCAN force constants, by finite differences, in our DFT code, 7 runs (149 atoms): 133 to 174 s each on one H100.", "single points in r²SCAN, HSE06, DD-PBE0, HISS, with the search for lower states, in our DFT code, 5 runs (149 atoms): 39 to 58 s each on one H100."]}